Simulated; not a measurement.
{"formula": "TeSO4", "space_group": "Ima2", "property": "Raman spectrum", "method": {"name": "harmonic modes at Γ, from force constants, Born charges and Raman tensors by perturbation theory in r²SCAN, with Placzek's formula for a powder's areas at 532 nm and 300 K, off resonance", "program": "The DFT code, with our own scripts for the modes, their symmetries and their areas", "known_error": "In our tests on 40 insulators, half of 110 measured Raman lines were met within 1.4%, and nine in ten within 7%; none of those crystals had an imaginary mode at Γ."}, "notes": ["Strongest means of largest area. Widths aren't calculated, and a narrow line may stand taller.", "A mode whose frequency is imaginary or zero has no Raman strength.", "Only a few kinds of bond are examined in naming a mode's motion, so it may also stretch others.", "A negative frequency is an imaginary one.", "The values leave out spin–orbit coupling.", "The remaining notes are on the crystal's structure and ground state.", "The gap in r²SCAN is typically 20 to 30% too narrow, by our tests.", "With spin–orbit coupling a gap in r²SCAN is usually too narrow, so it needn't be nearer the real one than the gap without."], "caution": "Some of these results are doubtful; see the notes after them.", "values": {"lines_allowed_by_symmetry": 33, "strongest_line_cm-1": null, "strongest_line_percent_of_area": null, "strongest_line_efficiency_1e-9_per_cm_per_sr": null, "total_efficiency_1e-9_per_cm_per_sr": null, "lines": [{"frequency_cm-1": -48, "symmetry": "B1", "area_percent_of_strongest": null, "kinetic_energy_and_motion": "O 79%, S 15%; turns SO₃ groups"}, {"frequency_cm-1": 51, "symmetry": "A2", "area_percent_of_strongest": null, "kinetic_energy_and_motion": "O 62%, Te 28%"}, {"frequency_cm-1": 84, "symmetry": "A2", "area_percent_of_strongest": null, "kinetic_energy_and_motion": "Te 39%, O 36%, S 25%"}, {"frequency_cm-1": 116, "symmetry": "B2", "area_percent_of_strongest": null, "kinetic_energy_and_motion": "O 50%, S 40%; shifts SO₃ groups"}, {"frequency_cm-1": 125, "symmetry": "B1", "area_percent_of_strongest": null, "kinetic_energy_and_motion": "O 72%, Te 26%"}, {"frequency_cm-1": 130, "symmetry": "B2", "area_percent_of_strongest": null, "kinetic_energy_and_motion": "O 59%, Te 32%"}, {"frequency_cm-1": 131, "symmetry": "A1", "area_percent_of_strongest": null, "kinetic_energy_and_motion": "O 65%, S 18%, Te 17%; shifts SO₃ groups"}, {"frequency_cm-1": 135, "symmetry": "A2", "area_percent_of_strongest": null, "kinetic_energy_and_motion": "O 75%, Te 25%; turns SO₃ groups"}, {"frequency_cm-1": 143, "symmetry": "A1", "area_percent_of_strongest": null, "kinetic_energy_and_motion": "Te 38%, O 35%, S 27%"}, {"frequency_cm-1": 149, "symmetry": "A2", "area_percent_of_strongest": null, "kinetic_energy_and_motion": "O 94%"}, {"frequency_cm-1": 181, "symmetry": "B2", "area_percent_of_strongest": null, "kinetic_energy_and_motion": "Te 57%, O 31%"}, {"frequency_cm-1": 201, "symmetry": "A1", "area_percent_of_strongest": null, "kinetic_energy_and_motion": "Te 54%, O 30%, S 16%"}, {"frequency_cm-1": 202, "symmetry": "B1", "area_percent_of_strongest": null, "kinetic_energy_and_motion": "O 92%; turns SO₃ groups"}, {"frequency_cm-1": 247, "symmetry": "B2", "area_percent_of_strongest": null, "kinetic_energy_and_motion": "O 57%, Te 36%; turns SO₃ groups"}, {"frequency_cm-1": 257, "symmetry": "A1", "area_percent_of_strongest": null, "kinetic_energy_and_motion": "O 73%; turns SO₃ groups"}, {"frequency_cm-1": 289, "symmetry": "A2", "area_percent_of_strongest": null, "kinetic_energy_and_motion": "O 100%"}, {"frequency_cm-1": 305, "symmetry": "B1", "area_percent_of_strongest": null, "kinetic_energy_and_motion": "O 98%"}, {"frequency_cm-1": 420, "symmetry": "A1", "area_percent_of_strongest": null, "kinetic_energy_and_motion": "O 84%, Te 16%"}, {"frequency_cm-1": 421, "symmetry": "B1", "area_percent_of_strongest": null, "kinetic_energy_and_motion": "O 86%; bends SO₃ groups"}, {"frequency_cm-1": 460, "symmetry": "A2", "area_percent_of_strongest": null, "kinetic_energy_and_motion": "O 89%; bends SO₃ groups"}, {"frequency_cm-1": 461, "symmetry": "B2", "area_percent_of_strongest": null, "kinetic_energy_and_motion": "O 97%"}, {"frequency_cm-1": 483, "symmetry": "B2", "area_percent_of_strongest": null, "kinetic_energy_and_motion": "O 78%, S 21%; bends SO₃ groups"}, {"frequency_cm-1": 484, "symmetry": "A1", "area_percent_of_strongest": null, "kinetic_energy_and_motion": "O 87%; bends SO₃ groups"}, {"frequency_cm-1": 596, "symmetry": "A1", "area_percent_of_strongest": null, "kinetic_energy_and_motion": "O 73%, S 24%; bends SO₃ groups"}, {"frequency_cm-1": 617, "symmetry": "B2", "area_percent_of_strongest": null, "kinetic_energy_and_motion": "O 63%, S 37%; bends SO₃ groups"}, {"frequency_cm-1": 638, "symmetry": "A1", "area_percent_of_strongest": null, "kinetic_energy_and_motion": "O 85%; stretches Te–O"}, {"frequency_cm-1": 701, "symmetry": "A2", "area_percent_of_strongest": null, "kinetic_energy_and_motion": "S 52%, O 44%; stretches S–O antisymmetrically"}, {"frequency_cm-1": 707, "symmetry": "B1", "area_percent_of_strongest": null, "kinetic_energy_and_motion": "S 51%, O 46%; stretches S–O antisymmetrically"}, {"frequency_cm-1": 708, "symmetry": "B2", "area_percent_of_strongest": null, "kinetic_energy_and_motion": "O 91%; stretches Te–O"}, {"frequency_cm-1": 868, "symmetry": "A1", "area_percent_of_strongest": null, "kinetic_energy_and_motion": "O 67%, S 33%; stretches S–O antisymmetrically"}, {"frequency_cm-1": 916, "symmetry": "B2", "area_percent_of_strongest": null, "kinetic_energy_and_motion": "O 76%, S 23%; stretches S–O"}, {"frequency_cm-1": 951, "symmetry": "B2", "area_percent_of_strongest": null, "kinetic_energy_and_motion": "O 70%, S 29%; stretches S–O"}, {"frequency_cm-1": 966, "symmetry": "A1", "area_percent_of_strongest": null, "kinetic_energy_and_motion": "O 73%, S 27%; stretches S–O"}], "optical_modes_by_where_symmetry_allows_them": {"Raman": "7A2", "Raman and infrared": "10A1 + 6B1 + 10B2"}, "mean_electronic_permittivity": 4.07}, "structure": {"cell": {"a": 6.582, "b": 12.259, "c": 4.478}, "sites": [["Te", "4b", 0.25, 0.1373, 0], ["S", "4b", 0.25, 0.6253, 0.2722], ["O", "4b", 0.25, 0.2012, 0.6138], ["O", "4b", 0.25, 0.5056, 0.1798], ["O", "8c", 0.072, 0.636, 0.5011]], "relaxed_in": "r²SCAN", "starting_structure": "a guess, made by putting other elements into another crystal's structure, and relaxing or resizing it with learned potentials"}, "ground_state": {"method": "r²SCAN", "program": "dft", "energy_above_hull_meV_per_atom": 92, "magnetic_order": "none"}, "notes_on_the_results": {"notes": ["By the unsettled areas, the line of largest area above 50 cm⁻¹, at 51 cm⁻¹ and of symmetry A2, has an efficiency of 360 × 10⁻⁹ per cm and steradian, and 18% of the area of all the transverse lines above 50 cm⁻¹. Together, they have 1976 × 10⁻⁹ per cm and steradian.", "The line at 484 cm⁻¹ is 93% as strong as the strongest, so a small error could make them change places.", "No strongest line or area counts as a value, since the structure is unstable as calculated.", "In the vibration at 51 cm⁻¹, with the largest move of an atom taken as 0.1 Å, the first-order changes of length include −0.03 to +0.03 Å for S–O (1.52 to 1.56 Å long, and changing most at 1.56) and −0.07 to +0.07 Å for Te–O (1.90 to 2.26 Å long, and changing most at 2.12).", "For the three strongest lines by the unsettled areas, the sites with at least 15% of the kinetic energy are: O2 (37%), Te (28%) and O3 (25%) in the A2 line at 51 cm⁻¹; O3 (57%) and O2 (25%) in the A1 line at 484 cm⁻¹; O2 (63%) in the A1 line at 257 cm⁻¹. An element's sites are numbered in the structure's order.", "An imaginary frequency means that in r²SCAN the crystal would distort along that vibration. Moving the atoms along the vibration at 48i cm⁻¹ would lower the space group to Cc.", "Polar modes are given at their transverse frequencies, with only the Raman area that is scattered within about 15 cm⁻¹ of those. Their longitudinal and oblique waves scatter at other frequencies, up to 1009 cm⁻¹, and are left out of the lines, the total and the shares.", "Its harmonic spectrum, by frozen waves, has a mode of 48i cm⁻¹ at Γ, so the crystal may distort at 0 K, and all of this is for the undistorted structure."]}, "run_times": {"this_property": ["r²SCAN DFPT Γ-point phonons, permittivity and Born charges with their ground state (12 atoms, 48 k-points, 324-point k-mesh for the density and further k-points of its own for the field's response): 50 s on 16 vCPUs (AMD EPYC).", "r²SCAN DFPT Raman tensors and χ⁽²⁾ with their ground state (12 atoms, 16 k-points, 500-point k-mesh for the density and further k-points of its own for the field's response): 87 s on 16 vCPUs (AMD EPYC).", "Together these used 37 vCPU-minutes."]}}